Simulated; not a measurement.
{"material": "P4₂/mmc PtS(100) on R-3m Ge₄As₂Te₇(0001)", "family": "junctions of semiconductors and insulators", "design": {"substrate": "Ge4As2Te7", "film": "PtS", "fit": 1}, "method": "One abrupt interface between two stoichiometric slabs in vacuum, at 0 K, with the film strained to the substrate. Indices are on the axes of each space group's standard setting. Each crystal was relaxed beforehand in r²SCAN+rVV10 in VASP. The learned potential PET-MAD ranked its faces and endings, and with D3 chose the arrangement, and but for magnetic metals and some other magnets set the film's thinning and inner displacements and each slab's far face, which DFT holds as they are. r²SCAN+rVV10 in our DFT code (PAW, 480 eV, dipole correction) relaxed up to 6 Å on each side of the interface, and the same atoms of each slab alone, for up to three pairs of endings. The values are those of the pair with the highest work of separation less the cost of its two cuts, which is the potential's less what the bare slabs gain in DFT. Band edges are those of the unstrained bulk crystals in HSE06, plus any spin–orbit shift, lined up by the atoms' potentials in each slab's middle, and followed to the interface along any field there. The spin–orbit shifts of Ge₄As₂Te₇ are HSE06's own, on that build. They're how far the whole zone's edges move, against the mean potential, when the coupling is turned on. The spin–orbit shifts of PtS are from r²SCAN in VASP.", "check_against_measurements": {"summary": "The valence offsets were compared with published measurements on 103 pairs, whatever face was measured, and the conduction offsets on 40, many of them derived from measured gaps. They were 0.91 and 0.93 eV off (root mean square). Half of the valence offsets were within 0.38 eV, but 19 missed by over 1 eV, and the worst by 3.9 eV. Sorted afterwards, those with a face that is said to be made neutral by a partly filled plane, or with a warning of a field, did no better than predicting no change, and those with a gap of over 6 eV were about 1.2 eV off. The work and the dipole are unchecked. About a fifth of the library was added after this comparison: most of its magnets, ordered alloys and semimetals, every crystal of over 24 atoms, and those with Pr, Nd or a noble gas.", "properties": {"valence offset": {"bar": "missed, with a mean error in a change of 0.92 eV, against a bar of 0.35 and 1.76 for predicting no change", "least_change_taken_as_resolved": "0.95 eV"}, "conduction offset": {"bar": "missed, with a mean error in a change of 0.70 eV, against a bar of 0.35 and 1.42 for predicting no change", "least_change_taken_as_resolved": "0.95 eV"}}}, "known_limit": "Our DFT code often warns that a k-mesh, which is shifted off Γ, lacks the crystal's symmetry. For 107 bulk crystals with that warning, the HSE06 gaps were within 0.1 eV of VASP's. Its effect on the slabs is untested.", "warnings": ["Nothing tests how far the two crystals would react in time, or whether this interface could be grown. Other faces, endings or oxygen contents can give very different values."], "caution": "Some of these results are doubtful; see the notes after them.", "substrate": {"formula": "Ge4As2Te7", "space_group": "R-3m", "lattice_lengths_A": [4.142, 4.142, 70.963], "face": "(0001)", "cells_in_the_ending": 1, "outer_planes_before_relaxing": "Te, As at 1.5 Å", "on_the_relaxed_bare_face": "each element's outermost atom lies at a depth of 0.0 Å for Te, 1.5 Å for As and 5.1 Å for Ge", "hse06_gap_eV": 0.12, "r2scan_rvv10_gap_without_spin_orbit_coupling_eV": 0.11, "spin_orbit_coupling_included": true, "bare_ionisation_energy_eV": 4.48, "bare_electron_affinity_eV": 4.36}, "film": {"formula": "PtS", "space_group": "P4_2/mmc", "lattice_lengths_A": [3.476, 3.476, 6.121], "face": "(100)", "cells_in_the_ending": 2, "outer_planes_before_relaxing": "Pt, Pt₂S₄ at 1.7 Å", "on_the_relaxed_bare_face": "each element's outermost atom lies at a depth of 0.0 Å for Pt and 1.4 Å for S", "note": "The lattice lengths are the unstrained crystal's, and the bare levels the strained film's.", "hse06_gap_eV": 1.54, "r2scan_rvv10_gap_without_spin_orbit_coupling_eV": 0.8, "spin_orbit_coupling_included": true, "bare_ionisation_energy_eV": 5.68, "bare_electron_affinity_eV": 4.14}, "fit": "4 cells of PtS(100) on 6 of Ge₄As₂Te₇(0001), with [010] along [10-10], in 89.2 Å² and 190 atoms; the film is strained by +3.2% and +1.5% in the plane and −2.1% along its normal", "values": {"valence_offset_eV": -0.29, "conduction_offset_eV": 1.12, "work_of_separation_J_per_m2": 1.15, "shortest_distance_across_A": 2.64, "interface_dipole_eV": 0.9, "alignment": "straddling (type I), with the lower conduction edge in Ge₄As₂Te₇ and the higher valence edge in Ge₄As₂Te₇"}, "standard_errors": {}, "definitions": {"valence_offset_eV": "The film's valence edge less the substrate's.", "conduction_offset_eV": "The film's conduction edge less the substrate's.", "work_of_separation_J_per_m2": "The energy to part the interface into two relaxed slabs, with the film still strained.", "shortest_distance_across_A": "The shortest distance between an atom of the substrate and one of the film.", "interface_dipole_eV": "How far joining raises the film's levels against the substrate's, from where a common vacuum level puts them."}, "search": ["the learned potential PET-MAD, with D3's dispersion, relaxed 32 placings of 2 pairs of endings, and has a work of separation of 1.17 J/m² for this one", "Ge₄As₂Te₇ ends, before relaxing and in one cell of its face, in Te, As at 1.5 Å", "PtS(100) is made neutral by a partly filled outer plane, and ends, before relaxing and in 2 cells of its face, in Pt, Pt₂S₄ at 1.7 Å"], "other_endings": ["in the same DFT with PtS ending in PtS₂, Pt₂ at 1.7 Å, which ranks 0.91 J/m² behind: valence offset −1.15 eV, conduction offset +0.27 eV, dipole +0.58 eV and work of separation 0.24 J/m², with a bare ionisation energy of 6.22 eV for PtS and Pt–Te nearest across (its joined cell's furthest atom, of Pt, moved 0.32 Å; less sure, for charge in r²SCAN's own bands)"], "bonding": "shortest distance across 2.64 Å (Pt–Te, the film's atom first); contacts within 1.17 times their covalent radii and 0.7 Å of both atoms' shortest: Pt–Te 6.7 per nm² at 2.64–2.75 Å", "structure": {"cell_A": [[0.0, 7.175, 0.0], [-12.427, 0.0, 0.0], [0.0, 0.0, 60.48]], "symbols": "Te As Te Ge Te Ge Te Ge Te Ge Te As Te Te As Te Ge Te Ge Te Ge Te Ge Te As Te Te As Te Ge Te Ge Te Ge Te Ge Te As Te Te As Te Ge Te Ge Te Ge Te Ge Te As Te Te As Te Ge Te Ge Te Ge Te Ge Te As Te Te As Te Ge Te Ge Te Ge Te Ge Te As Te Pt Pt S S Pt S S Pt Pt Pt S S Pt S S Pt Pt Pt S S Pt S S Pt Pt Pt S S Pt S S Pt Pt Pt S S Pt S S Pt Pt Pt S S Pt S S Pt Pt Pt S S Pt S S Pt Pt Pt S S Pt S S Pt Pt Pt S S Pt S S Pt Pt Pt S S Pt S S Pt Pt Pt S S Pt S S Pt Pt Pt S S Pt S S Pt Pt Pt S S Pt S S Pt Pt Pt S S Pt S S Pt", "substrate_atoms": 78, "positions_from_the_learned_potential_A": [[-4.14, 0.0, 7.47], [-8.28, 2.39, 9.01], [-6.21, 1.2, 10.85], [-8.28, 0.0, 12.51], [-8.28, 2.39, 14.31], [-6.21, 1.2, 16.02], [-8.28, 0.0, 17.78], [-8.28, 2.39, 19.54], [-6.21, 1.2, 21.25], [-6.21, 3.59, 23.05], [-8.29, 2.41, 24.76], [-6.36, 1.33, 26.63], [-10.37, 3.61, 28.16], [-6.21, 3.59, 7.47], [-10.35, 5.98, 9.01], [-8.28, 4.78, 10.85], [-10.36, 3.59, 12.51], [-10.36, 5.98, 14.31], [-8.28, 4.78, 16.02], [-10.36, 3.59, 17.78], [-10.36, 5.98, 19.54], [-8.28, 4.78, 21.25], [-8.28, 7.17, 23.05], [-10.35, 5.99, 24.72], [-8.29, 4.95, 26.62], [-0.19, 7.17, 28.21], [-12.43, 0.0, 7.47], [-4.14, 2.39, 9.01], [-2.07, 1.2, 10.85], [-4.14, 0.0, 12.51], [-4.14, 2.39, 14.31], [-2.07, 1.2, 16.02], [-4.14, 0.0, 17.78], [-4.14, 2.39, 19.54], [-2.07, 1.2, 21.25], [-2.07, 3.59, 23.05], [-4.17, 2.41, 24.68], [-2.08, 0.92, 26.46], [-6.2, 3.61, 28.16], [-2.07, 3.59, 7.47], [-6.21, 5.98, 9.01], [-4.14, 4.78, 10.85], [-6.21, 3.59, 12.51], [-6.21, 5.98, 14.31], [-4.14, 4.78, 16.02], [-6.21, 3.59, 17.78], [-6.21, 5.98, 19.54], [-4.14, 4.78, 21.25], [-4.14, 7.17, 23.05], [-6.22, 5.99, 24.72], [-4.26, 4.6, 26.54], [-8.3, 0.11, 28.19], [-8.28, 0.0, 7.47], [-12.43, 2.39, 9.01], [-10.35, 1.2, 10.85], [-12.43, 0.0, 12.51], [-12.43, 2.39, 14.31], [-10.36, 1.2, 16.02], [0.0, 0.0, 17.78], [-12.43, 2.39, 19.54], [-10.36, 1.2, 21.25], [-10.36, 3.59, 23.05], [-12.4, 2.41, 24.68], [-10.23, 1.33, 26.63], [-2.08, 3.67, 28.15], [-10.35, 3.59, 7.47], [-2.07, 5.98, 9.01], [-12.42, 4.78, 10.85], [-2.07, 3.59, 12.51], [-2.07, 5.98, 14.31], [0.0, 4.78, 16.02], [-2.07, 3.59, 17.78], [-2.07, 5.98, 19.54], [-0.0, 4.78, 21.25], [-0.0, 7.17, 23.05], [-2.07, 5.98, 24.67], [-12.32, 4.59, 26.55], [-3.97, 7.17, 28.2], [-8.31, 1.86, 53.01], [-5.22, 3.66, 51.42], [-6.69, 1.87, 51.48], [-9.93, 1.86, 51.48], [-11.4, 3.66, 51.42], [-0.48, 1.86, 51.59], [-3.72, 1.87, 51.59], [-8.31, 1.87, 49.84], [-2.09, 1.87, 49.94], [-5.18, 3.66, 48.17], [-6.7, 1.87, 48.15], [-9.91, 1.87, 48.15], [-11.43, 3.66, 48.17], [-0.52, 1.87, 48.21], [-3.66, 1.87, 48.2], [-8.3, 1.87, 46.49], [-2.09, 1.87, 46.49], [-5.2, 3.65, 44.79], [-6.72, 1.86, 44.79], [-9.89, 1.86, 44.79], [-11.41, 3.65, 44.79], [-0.51, 1.86, 44.79], [-3.67, 1.86, 44.79], [-8.3, 1.87, 43.09], [-2.09, 1.87, 43.09], [-5.2, 3.65, 41.39], [-6.72, 1.86, 41.39], [-9.89, 1.86, 41.39], [-11.41, 3.65, 41.39], [-0.51, 1.86, 41.39], [-3.67, 1.86, 41.39], [-8.3, 1.87, 39.68], [-2.09, 1.87, 39.68], [-5.2, 3.65, 37.98], [-6.72, 1.86, 37.98], [-9.89, 1.86, 37.98], [-11.41, 3.65, 37.98], [-0.51, 1.86, 37.98], [-3.67, 1.86, 37.98], [-8.3, 1.87, 36.28], [-2.09, 1.87, 36.28], [-5.22, 3.66, 34.6], [-6.74, 1.86, 34.56], [-9.87, 1.86, 34.56], [-11.39, 3.66, 34.6], [-0.48, 1.87, 34.62], [-3.7, 1.87, 34.63], [-8.3, 1.87, 32.82], [-2.09, 1.89, 32.96], [-5.18, 3.64, 31.32], [-6.7, 1.85, 31.17], [-9.91, 1.85, 31.17], [-11.43, 3.65, 31.32], [-0.48, 1.85, 31.32], [-3.71, 1.84, 31.32], [-2.09, 1.43, 29.62], [-8.31, 5.45, 53.01], [-5.22, 0.07, 51.42], [-6.69, 5.46, 51.48], [-9.93, 5.45, 51.48], [-11.4, 0.07, 51.42], [-0.48, 5.45, 51.59], [-3.72, 5.46, 51.59], [-8.31, 5.45, 49.84], [-2.09, 5.46, 49.94], [-5.18, 0.07, 48.17], [-6.7, 5.45, 48.15], [-9.91, 5.45, 48.15], [-11.43, 0.07, 48.17], [-0.52, 5.45, 48.21], [-3.66, 5.45, 48.2], [-8.3, 5.45, 46.49], [-2.09, 5.45, 46.49], [-5.2, 0.07, 44.79], [-6.72, 5.45, 44.79], [-9.89, 5.45, 44.79], [-11.41, 0.07, 44.79], [-0.51, 5.45, 44.79], [-3.67, 5.45, 44.79], [-8.3, 5.45, 43.09], [-2.09, 5.45, 43.09], [-5.2, 0.07, 41.39], [-6.72, 5.45, 41.39], [-9.89, 5.45, 41.39], [-11.41, 0.07, 41.39], [-0.51, 5.45, 41.39], [-3.67, 5.45, 41.39], [-8.3, 5.45, 39.68], [-2.09, 5.45, 39.68], [-5.2, 0.07, 37.98], [-6.72, 5.45, 37.98], [-9.89, 5.45, 37.98], [-11.41, 0.07, 37.98], [-0.51, 5.45, 37.98], [-3.67, 5.45, 37.98], [-8.3, 5.45, 36.28], [-2.09, 5.45, 36.28], [-5.22, 0.07, 34.59], [-6.74, 5.45, 34.56], [-9.87, 5.45, 34.56], [-11.39, 0.07, 34.59], [-0.48, 5.45, 34.63], [-3.7, 5.45, 34.63], [-8.31, 5.44, 32.81], [-2.09, 5.42, 32.96], [-5.21, 0.06, 31.4], [-6.7, 5.44, 31.16], [-9.91, 5.44, 31.16], [-11.4, 0.06, 31.4], [-0.48, 5.45, 31.33], [-3.71, 5.44, 31.33], [-2.09, 5.9, 29.64]], "relaxed_positions_A": [[-4.14, 0.0, 7.47], [-8.28, 2.39, 9.01], [-6.21, 1.2, 10.85], [-8.28, 0.0, 12.51], [-8.28, 2.39, 14.31], [-6.21, 1.2, 16.02], [-8.28, 0.0, 17.78], [-8.28, 2.39, 19.54], [-6.21, 1.2, 21.25], [-6.21, 3.59, 23.05], [-8.29, 2.41, 24.82], [-6.4, 1.41, 26.63], [-10.35, 3.65, 28.2], [-6.21, 3.59, 7.47], [-10.35, 5.98, 9.01], [-8.28, 4.78, 10.85], [-10.36, 3.59, 12.51], [-10.36, 5.98, 14.31], [-8.28, 4.78, 16.02], [-10.36, 3.59, 17.78], [-10.36, 5.98, 19.54], [-8.28, 4.78, 21.25], [-8.28, 7.17, 23.05], [-10.36, 5.97, 24.74], [-8.29, 5.03, 26.67], [-0.21, 7.16, 28.19], [-12.43, 0.0, 7.47], [-4.14, 2.39, 9.01], [-2.07, 1.2, 10.85], [-4.14, 0.0, 12.51], [-4.14, 2.39, 14.31], [-2.07, 1.2, 16.02], [-4.14, 0.0, 17.78], [-4.14, 2.39, 19.54], [-2.07, 1.2, 21.25], [-2.07, 3.59, 23.05], [-4.2, 2.4, 24.69], [-2.07, 0.88, 26.44], [-6.22, 3.64, 28.2], [-2.07, 3.59, 7.47], [-6.21, 5.98, 9.01], [-4.14, 4.78, 10.85], [-6.21, 3.59, 12.51], [-6.21, 5.98, 14.31], [-4.14, 4.78, 16.02], [-6.21, 3.59, 17.78], [-6.21, 5.98, 19.54], [-4.14, 4.78, 21.25], [-4.14, 7.17, 23.05], [-6.21, 5.97, 24.74], [-4.27, 4.63, 26.58], [-8.29, 0.14, 28.26], [-8.28, 0.0, 7.47], [-12.43, 2.39, 9.01], [-10.35, 1.2, 10.85], [-12.43, 0.0, 12.51], [-12.43, 2.39, 14.31], [-10.36, 1.2, 16.02], [0.0, 0.0, 17.78], [-12.43, 2.39, 19.54], [-10.36, 1.2, 21.25], [-10.36, 3.59, 23.05], [-12.37, 2.4, 24.69], [-10.18, 1.41, 26.63], [-2.08, 3.7, 28.19], [-10.35, 3.59, 7.47], [-2.07, 5.98, 9.01], [-12.42, 4.78, 10.85], [-2.07, 3.59, 12.51], [-2.07, 5.98, 14.31], [0.0, 4.78, 16.02], [-2.07, 3.59, 17.78], [-2.07, 5.98, 19.54], [0.0, 4.78, 21.25], [0.0, 7.17, 23.05], [-2.07, 5.96, 24.68], [-12.3, 4.64, 26.59], [-3.94, 7.16, 28.18], [-8.31, 1.85, 53.04], [-5.22, 3.65, 51.46], [-6.69, 1.86, 51.52], [-9.93, 1.85, 51.51], [-11.4, 3.65, 51.46], [-0.48, 1.85, 51.63], [-3.72, 1.86, 51.62], [-8.31, 1.86, 49.87], [-2.09, 1.86, 49.98], [-5.18, 3.65, 48.21], [-6.7, 1.86, 48.19], [-9.91, 1.86, 48.19], [-11.43, 3.65, 48.21], [-0.52, 1.86, 48.24], [-3.66, 1.86, 48.24], [-8.3, 1.86, 46.53], [-2.09, 1.86, 46.53], [-5.2, 3.64, 44.83], [-6.72, 1.85, 44.83], [-9.89, 1.85, 44.83], [-11.41, 3.64, 44.83], [-0.51, 1.85, 44.83], [-3.67, 1.85, 44.83], [-8.3, 1.86, 43.12], [-2.09, 1.86, 43.12], [-5.2, 3.64, 41.42], [-6.72, 1.85, 41.42], [-9.89, 1.85, 41.42], [-11.41, 3.64, 41.42], [-0.51, 1.85, 41.42], [-3.67, 1.85, 41.42], [-8.3, 1.86, 39.72], [-2.09, 1.86, 39.72], [-5.2, 3.64, 38.02], [-6.72, 1.85, 38.02], [-9.89, 1.85, 38.02], [-11.41, 3.64, 38.02], [-0.51, 1.85, 38.02], [-3.67, 1.85, 38.02], [-8.3, 1.86, 36.32], [-2.09, 1.86, 36.32], [-5.21, 3.65, 34.63], [-6.74, 1.86, 34.59], [-9.86, 1.86, 34.59], [-11.4, 3.65, 34.63], [-0.49, 1.86, 34.64], [-3.69, 1.86, 34.64], [-8.3, 1.87, 32.83], [-2.09, 1.88, 32.95], [-5.17, 3.64, 31.33], [-6.69, 1.84, 31.19], [-9.91, 1.84, 31.19], [-11.43, 3.64, 31.33], [-0.48, 1.84, 31.31], [-3.7, 1.84, 31.31], [-2.08, 1.45, 29.58], [-8.31, 5.44, 53.04], [-5.22, 0.06, 51.46], [-6.69, 5.45, 51.52], [-9.93, 5.44, 51.51], [-11.4, 0.06, 51.46], [-0.48, 5.44, 51.63], [-3.72, 5.45, 51.62], [-8.31, 5.44, 49.87], [-2.09, 5.45, 49.98], [-5.18, 0.06, 48.21], [-6.7, 5.44, 48.19], [-9.91, 5.44, 48.19], [-11.43, 0.06, 48.21], [-0.52, 5.44, 48.24], [-3.66, 5.44, 48.24], [-8.3, 5.44, 46.53], [-2.09, 5.44, 46.53], [-5.2, 0.06, 44.83], [-6.72, 5.44, 44.83], [-9.89, 5.44, 44.83], [-11.41, 0.06, 44.83], [-0.51, 5.44, 44.83], [-3.67, 5.44, 44.83], [-8.3, 5.44, 43.12], [-2.09, 5.44, 43.12], [-5.2, 0.06, 41.42], [-6.72, 5.44, 41.42], [-9.89, 5.44, 41.42], [-11.41, 0.06, 41.42], [-0.51, 5.44, 41.42], [-3.67, 5.44, 41.42], [-8.3, 5.44, 39.72], [-2.09, 5.44, 39.72], [-5.2, 0.06, 38.02], [-6.72, 5.44, 38.02], [-9.89, 5.44, 38.02], [-11.41, 0.06, 38.02], [-0.51, 5.44, 38.02], [-3.67, 5.44, 38.02], [-8.3, 5.44, 36.32], [-2.09, 5.44, 36.32], [-5.21, 0.07, 34.61], [-6.74, 5.44, 34.59], [-9.86, 5.44, 34.59], [-11.39, 0.07, 34.61], [-0.49, 5.45, 34.64], [-3.69, 5.44, 34.64], [-8.3, 5.42, 32.84], [-2.09, 5.42, 32.96], [-5.2, 0.05, 31.41], [-6.69, 5.44, 31.19], [-9.91, 5.44, 31.18], [-11.41, 0.05, 31.42], [-0.47, 5.44, 31.33], [-3.7, 5.44, 31.32], [-2.08, 5.92, 29.64]], "largest_force_eV_per_A": 0.027}, "notes_on_the_results": {"warnings": ["Spin–orbit coupling may close or invert Ge₄As₂Te₇'s gap, so its edges may be out by a few tenths of an eV.", "Alone, the slab of PtS has states deep in its gap, as a face that isn't fully reconstructed does. Its bare levels, the dipole and the work may therefore be far from a real surface's, and so may the line-up where the crystals hardly bond.", "The comparison with measurements had no search of the whole zone, and took every spin–orbit shift from r²SCAN, so it doesn't test how the edges of Ge₄As₂Te₇ are found here."]}, "run_times": ["structure search with the learned potential PET-MAD and D3 (190 atoms): 287 s on 16 vCPUs (Intel Xeon).", "r²SCAN+rVV10 potentials and edges of a bulk crystal in our DFT code, 2 runs (4 to 13 atoms): 8 s each on 16 vCPUs (AMD EPYC, Intel Xeon).", "HSE06 band edges of a bulk crystal in our DFT code, 2 runs (4 to 13 atoms): 8 to 43 s each on 16 vCPUs (AMD EPYC, Intel Xeon).", "r²SCAN+rVV10 relaxation of a slab in our DFT code, 5 runs (78 to 190 atoms): 52 to 1,325 s each on 16 vCPUs (AMD EPYC, Intel Xeon).", "r²SCAN+rVV10 single point of a slab in our DFT code, 5 runs (78 to 190 atoms): 47 to 1,014 s each on 16 vCPUs (AMD EPYC, Intel Xeon).", "HSE06 band edges of Ge₄As₂Te₇, at listed points and over the zone, in our DFT code (13 atoms): 103 s on 16 vCPUs (AMD EPYC).", "HSE06 band edges of Ge₄As₂Te₇ over the zone, without and with spin–orbit coupling, each started from r²SCAN, in our DFT code (13 atoms): 436 s on 16 vCPUs (Intel Xeon).", "HSE06 band edges of PtS, at listed points and over the zone, in our DFT code (4 atoms): 7 s on 16 vCPUs (AMD EPYC)."]}